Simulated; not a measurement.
{"series": "Tensile strength of grain boundaries in Ir (fcc): the misorientation of the (111) twin, on other planes through [1-10]", "what_changes": "the plane's inclination to (111)", "about": "These values are gathered from the members' own records, and the series may have further members that aren't given here. A pair of members is compared in the methods that have both. The methods disagree on it if two put it in opposite orders, each by more than any stated margin, and it's otherwise too close to tell if one is within that margin. Signs are counted likewise. A percentage is null where the mean size is within the margin. Agreement between methods doesn't show that they're right.", "quantities": [{"quantity": "the ideal tensile strength, in GPa", "methods_and_checks": ["Plane-wave PAW DFT in VASP 6.6.1 (our patched build, which its runs name), at 0 K, without vibrations or spin–orbit coupling. A periodic bicrystal is stretched along its boundaries' normal, with its width held at the bulk's and no shear strain, and its atoms are relaxed at each step. The strength is the highest normal stress on that path. r²SCAN, PBEsol and RPBE each have a path of their own, on their own lattice and with their own random shaking. The cell is too small for a crack or a dislocation to start locally, so this is an ideal strength, far above a real one. In our tests, other shaking and a finer k-mesh changed 15 strengths of six boundaries by a median 2%, but one by over 10% (Cu with Bi), and moved Cu's stresses before the peak by up to 9% of its strength, and Al's by about 5%. Merely rerunning an Ir boundary that rearranges changed its strength by up to 12%. Doubling the cell's narrow side lowered the strength of Mo's Σ5 (310) by 11%, and made the Σ3 (111) of Mo and W give way sooner too, but didn't change that of NiAl's Σ5 (310). A second code, our DFT code, with the unstretched cell's height and shear relaxed, gave seven r²SCAN strengths from 5% lower to 0.5% higher. Ideal strengths of grain boundaries have no lab check, as real ones fail from flaws at far lower stresses."], "members": [{"member": "0°, Σ3 (111)[1-10] symmetric tilt boundary", "r²SCAN": 47.9, "PBEsol": 50.3, "RPBE": 42.3}, {"member": "90°, Σ3 (112)[1-10] symmetric tilt boundary", "r²SCAN": 36.5, "PBEsol": 39.2, "RPBE": 32.4}], "agreement": {"margin": 2.5, "all methods": {"on_each_member's_sign": {"agree": 2, "disagree": 0}, "on_each_pair's_order": {"agree": 1, "disagree": 0}}, "PBEsol against r²SCAN": {"on_each_member's_sign": {"agree": 2, "disagree": 0}, "on_each_pair's_order": {"agree": 1, "disagree": 0}, "mean_difference": 2.55, "mean_absolute_difference_as_percent_of_the_mean_size": 6.0, "mean_absolute_difference_in_changes_between_members_as_percent_of_their_mean_size": 2.6}, "RPBE against r²SCAN": {"on_each_member's_sign": {"agree": 2, "disagree": 0}, "on_each_pair's_order": {"agree": 1, "disagree": 0}, "mean_difference": -4.85, "mean_absolute_difference_as_percent_of_the_mean_size": 11.5, "mean_absolute_difference_in_changes_between_members_as_percent_of_their_mean_size": 13.2}}}, {"quantity": "its change from that of the perfect crystal, or of the weaker grain where they differ, in per cent", "methods_and_checks": ["Plane-wave PAW DFT in VASP 6.6.1 (our patched build, which its runs name), at 0 K, without vibrations or spin–orbit coupling. A periodic bicrystal is stretched along its boundaries' normal, with its width held at the bulk's and no shear strain, and its atoms are relaxed at each step. The strength is the highest normal stress on that path. r²SCAN, PBEsol and RPBE each have a path of their own, on their own lattice and with their own random shaking. The cell is too small for a crack or a dislocation to start locally, so this is an ideal strength, far above a real one. In our tests, other shaking and a finer k-mesh changed 15 strengths of six boundaries by a median 2%, but one by over 10% (Cu with Bi), and moved Cu's stresses before the peak by up to 9% of its strength, and Al's by about 5%. Merely rerunning an Ir boundary that rearranges changed its strength by up to 12%. Doubling the cell's narrow side lowered the strength of Mo's Σ5 (310) by 11%, and made the Σ3 (111) of Mo and W give way sooner too, but didn't change that of NiAl's Σ5 (310). A second code, our DFT code, with the unstretched cell's height and shear relaxed, gave seven r²SCAN strengths from 5% lower to 0.5% higher. Ideal strengths of grain boundaries have no lab check, as real ones fail from flaws at far lower stresses."], "members": [{"member": "0°, Σ3 (111)[1-10] symmetric tilt boundary", "r²SCAN": -10.7, "PBEsol": -10.4, "RPBE": -10.1}, {"member": "90°, Σ3 (112)[1-10] symmetric tilt boundary", "r²SCAN": -28.0, "PBEsol": -25.9, "RPBE": -27.1}], "agreement": {"margin": 10.0, "all methods": {"on_each_member's_sign": {"agree": 2, "disagree": 0}, "on_each_pair's_order": {"agree": 1, "disagree": 0}}, "PBEsol against r²SCAN": {"on_each_member's_sign": {"agree": 2, "disagree": 0}, "on_each_pair's_order": {"agree": 1, "disagree": 0}, "mean_difference": 1.2, "mean_absolute_difference_as_percent_of_the_mean_size": 6.2, "mean_absolute_difference_in_changes_between_members_as_percent_of_their_mean_size": 10.4}, "RPBE against r²SCAN": {"on_each_member's_sign": {"agree": 2, "disagree": 0}, "on_each_pair's_order": {"agree": 1, "disagree": 0}, "mean_difference": 0.75, "mean_absolute_difference_as_percent_of_the_mean_size": 3.9, "mean_absolute_difference_in_changes_between_members_as_percent_of_their_mean_size": 1.7}}}]}